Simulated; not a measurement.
{"material": "Pnma MoO₃(100) on Fm-3m HfO₂(110)", "family": "junctions of semiconductors and insulators", "design": {"substrate": "HfO2 Fm-3m", "film": "MoO3", "fit": 1}, "method": "One abrupt interface between two stoichiometric slabs in vacuum, at 0 K, with the film strained to the substrate. Indices are on the axes of each space group's standard setting. Each crystal was relaxed beforehand in r²SCAN+rVV10 in VASP. The learned potential PET-MAD ranked its faces and endings, and with D3 chose the arrangement, and but for magnetic metals and some other magnets set the film's thinning and inner displacements and each slab's far face, which DFT holds as they are. r²SCAN+rVV10 in our DFT code (PAW, 480 eV, dipole correction) relaxed up to 6 Å on each side of the interface, and the same atoms of each slab alone, for up to three pairs of endings. The values are those of the pair with the highest work of separation less the cost of its two cuts, which is the potential's less what the bare slabs gain in DFT. Band edges are those of the unstrained bulk crystals in HSE06, plus any spin–orbit shift from r²SCAN in VASP, lined up by the atoms' potentials in each slab's middle, and followed to the interface along any field there.", "check_against_measurements": {"summary": "The valence offsets were compared with published measurements on 103 pairs, whatever face was measured, and the conduction offsets on 40, many of them derived from measured gaps. They were 0.91 and 0.93 eV off (root mean square). Half of the valence offsets were within 0.38 eV, but 19 missed by over 1 eV, and the worst by 3.9 eV. Sorted afterwards, those with a face that is said to be made neutral by a partly filled plane, or with a warning of a field, did no better than predicting no change, and those with a gap of over 6 eV were about 1.2 eV off. The work and the dipole are unchecked. About a fifth of the library was added after this comparison: most of its magnets, ordered alloys and semimetals, every crystal of over 24 atoms, and those with Pr, Nd or a noble gas.", "properties": {"valence offset": {"bar": "missed, with a mean error in a change of 0.92 eV, against a bar of 0.35 and 1.76 for predicting no change", "least_change_taken_as_resolved": "0.95 eV"}, "conduction offset": {"bar": "missed, with a mean error in a change of 0.70 eV, against a bar of 0.35 and 1.42 for predicting no change", "least_change_taken_as_resolved": "0.95 eV"}}}, "known_limit": "Our DFT code often warns that a k-mesh, which is shifted off Γ, lacks the crystal's symmetry. For 107 bulk crystals with that warning, the HSE06 gaps were within 0.1 eV of VASP's. Its effect on the slabs is untested.", "warnings": ["Nothing tests how far the two crystals would react in time, or whether this interface could be grown. Other faces, endings or oxygen contents can give very different values."], "caution": "Some of these results are doubtful; see the notes after them.", "substrate": {"formula": "HfO2", "space_group": "Fm-3m", "lattice_lengths_A": [5.038, 5.038, 5.038], "face": "(110)", "cells_in_the_ending": 1, "outer_planes_before_relaxing": "HfO₂, HfO₂ at 1.8 Å", "on_the_relaxed_bare_face": "each element's outermost atom lies at a depth of 0.0 Å for O and 0.3 Å for Hf", "hse06_gap_eV": 5.43, "r2scan_rvv10_gap_without_spin_orbit_coupling_eV": 4.29, "spin_orbit_coupling_included": true, "bare_ionisation_energy_eV": 6.61, "bare_electron_affinity_eV": 1.18}, "film": {"formula": "MoO3", "space_group": "Pnma", "lattice_lengths_A": [13.616, 3.687, 3.901], "face": "(100)", "cells_in_the_ending": 1, "outer_planes_before_relaxing": "O, MoO at 1.8 Å, O at 2.2 Å", "on_the_relaxed_bare_face": "each element's outermost atom lies at a depth of 0.0 Å for O and 1.7 Å for Mo", "note": "The lattice lengths are the unstrained crystal's, and the bare levels the strained film's.", "hse06_gap_eV": 3.2, "r2scan_rvv10_gap_without_spin_orbit_coupling_eV": 2.25, "spin_orbit_coupling_included": true, "bare_ionisation_energy_eV": 9.55, "bare_electron_affinity_eV": 6.35}, "fit": "4 cells of MoO₃(100) on 3 of HfO₂(110), with [010] along [1-10], in 53.8 Å² and 195 atoms; the film is strained by −3.1% and −3.4% in the plane and +4.2% along its normal", "values": {"valence_offset_eV": -1.89, "conduction_offset_eV": -4.12, "work_of_separation_J_per_m2": 0.77, "shortest_distance_across_A": 2.21, "interface_dipole_eV": 1.05, "alignment": "staggered (type II), with the lower conduction edge in MoO₃ and the higher valence edge in HfO₂"}, "standard_errors": {"valence_offset_eV": 0.06, "conduction_offset_eV": 0.06, "interface_dipole_eV": 0.06}, "definitions": {"valence_offset_eV": "The film's valence edge less the substrate's.", "conduction_offset_eV": "The film's conduction edge less the substrate's.", "work_of_separation_J_per_m2": "The energy to part the interface into two relaxed slabs, with the film still strained.", "shortest_distance_across_A": "The shortest distance between an atom of the substrate and one of the film.", "interface_dipole_eV": "How far joining raises the film's levels against the substrate's, from where a common vacuum level puts them.", "standard_errors": "Rough allowances for tied endings, a field in a slab, charge in r²SCAN's bands or a semimetal's gap on the k-mesh. They aren't statistical, and leave out the method's own error."}, "search": ["the learned potential PET-MAD, with D3's dispersion, relaxed 32 placings, and has a work of separation of 0.97 J/m² for this one", "HfO₂ ends, before relaxing and in one cell of its face, in HfO₂, HfO₂ at 1.8 Å", "MoO₃ ends, before relaxing and in one cell of its face, in O, MoO at 1.8 Å, O at 2.2 Å"], "other_endings": [], "bonding": "shortest distance across 2.21 Å (O–Hf, the film's atom first); contacts within 1.17 times their covalent radii and 0.7 Å of both atoms' shortest: O–Hf 5.6 per nm² at 2.21–2.37 Å", "structure": {"cell_A": [[3.562, 0.0, 0.0], [0.0, 15.114, 0.0], [0.0, 0.0, 56.0]], "symbols": "Hf O O Hf O O Hf O O Hf O O Hf O O Hf O O Hf O O Hf O O Hf O O Hf O O Hf O O Hf O O Hf O O Hf O O Hf O O Hf O O Hf O O Hf O O Hf O O Hf O O Hf O O Hf O O Hf O O Hf O O Hf O O Hf O O Hf O O Hf O O Hf O O Hf O O Hf O O Hf O O Hf O O O Mo O O O O Mo O O Mo O O O O Mo O O Mo O O O O Mo O O Mo O O O O Mo O O Mo O O O O Mo O O Mo O O O O Mo O O Mo O O O O Mo O O Mo O O O O Mo O O Mo O O O O Mo O O Mo O O O O Mo O O Mo O O O O Mo O O Mo O O O O Mo O", "substrate_atoms": 99, "positions_from_the_learned_potential_A": [[0.0, 15.11, 7.83], [1.78, 1.21, 7.58], [1.78, 3.82, 7.57], [1.78, 2.52, 9.23], [0.0, 3.76, 9.4], [0.0, 1.26, 9.4], [3.56, 0.0, 11.25], [1.78, 1.26, 11.18], [1.78, 3.78, 11.18], [1.78, 2.52, 12.97], [0.0, 3.78, 12.97], [3.56, 1.26, 12.97], [0.0, 0.0, 14.75], [1.78, 1.26, 14.75], [1.78, 3.78, 14.75], [1.78, 2.52, 16.53], [0.0, 3.78, 16.53], [0.0, 1.26, 16.53], [0.0, 0.0, 18.31], [1.78, 1.26, 18.31], [1.78, 3.78, 18.31], [1.78, 2.52, 20.09], [0.0, 3.78, 20.09], [0.0, 1.26, 20.09], [0.0, 0.02, 21.83], [1.78, 1.52, 21.9], [1.78, 4.04, 21.8], [1.78, 2.39, 23.86], [0.0, 3.56, 23.64], [3.56, 1.05, 23.67], [3.56, 15.0, 25.33], [1.78, 1.14, 25.42], [1.78, 3.74, 25.47], [0.0, 5.03, 7.83], [1.78, 6.25, 7.58], [1.78, 8.86, 7.57], [1.78, 7.55, 9.23], [0.0, 8.8, 9.4], [0.0, 6.3, 9.4], [3.56, 5.04, 11.25], [1.78, 6.3, 11.18], [1.78, 8.82, 11.18], [1.78, 7.56, 12.97], [0.0, 8.82, 12.97], [3.56, 6.3, 12.97], [0.0, 5.04, 14.75], [1.78, 6.3, 14.75], [1.78, 8.82, 14.75], [1.78, 7.56, 16.53], [0.0, 8.82, 16.53], [0.0, 6.3, 16.53], [0.0, 5.04, 18.31], [1.78, 6.3, 18.31], [1.78, 8.82, 18.31], [1.78, 7.56, 20.09], [0.0, 8.82, 20.09], [0.0, 6.3, 20.09], [0.0, 5.07, 21.83], [1.78, 6.55, 21.9], [1.78, 9.09, 21.81], [1.78, 7.42, 23.87], [0.0, 8.6, 23.67], [3.56, 6.1, 23.66], [0.0, 4.88, 25.28], [1.78, 6.17, 25.46], [1.78, 8.76, 25.46], [0.0, 10.07, 7.83], [1.78, 11.29, 7.58], [1.78, 13.9, 7.57], [1.78, 12.59, 9.23], [0.0, 13.84, 9.4], [0.0, 11.34, 9.4], [3.56, 10.08, 11.25], [1.78, 11.34, 11.18], [1.78, 13.86, 11.18], [1.78, 12.59, 12.97], [0.0, 13.85, 12.97], [3.56, 11.34, 12.97], [0.0, 10.08, 14.75], [1.78, 11.34, 14.75], [1.78, 13.85, 14.75], [1.78, 12.59, 16.53], [0.0, 13.85, 16.53], [0.0, 11.34, 16.53], [0.0, 10.08, 18.31], [1.78, 11.34, 18.31], [1.78, 13.85, 18.31], [1.78, 12.59, 20.09], [0.0, 13.85, 20.09], [0.0, 11.34, 20.09], [3.56, 10.13, 21.86], [1.78, 11.61, 21.94], [1.78, 14.12, 21.8], [1.78, 12.45, 24.0], [0.0, 13.63, 23.73], [3.56, 11.12, 23.74], [0.0, 9.86, 25.35], [1.78, 11.17, 25.57], [1.78, 13.84, 25.58], [1.78, 12.27, 48.43], [1.78, 12.18, 46.76], [1.78, 10.44, 46.47], [0.0, 12.43, 46.15], [1.78, 8.59, 44.16], [3.56, 10.57, 43.85], [0.0, 8.84, 43.55], [0.01, 8.75, 41.88], [1.79, 10.64, 41.21], [1.79, 10.74, 39.54], [1.78, 8.69, 39.25], [0.01, 10.47, 38.93], [1.78, 10.51, 37.06], [0.01, 12.3, 36.74], [0.0, 10.25, 36.45], [3.56, 10.34, 34.78], [1.78, 12.23, 34.12], [1.78, 12.14, 32.47], [1.78, 10.39, 32.15], [3.56, 12.39, 31.88], [1.78, 8.52, 29.8], [3.56, 10.55, 29.76], [3.56, 8.88, 29.29], [3.56, 9.07, 27.59], [1.78, 8.49, 48.43], [1.78, 8.4, 46.76], [1.78, 6.66, 46.47], [0.0, 8.65, 46.15], [1.78, 4.81, 44.16], [3.56, 6.8, 43.85], [0.0, 5.06, 43.55], [0.01, 4.98, 41.88], [1.79, 6.87, 41.21], [1.79, 6.96, 39.54], [1.78, 4.91, 39.25], [0.01, 6.7, 38.93], [1.78, 6.74, 37.06], [0.01, 8.53, 36.74], [0.0, 6.47, 36.45], [3.56, 6.56, 34.78], [1.78, 8.45, 34.12], [1.78, 8.37, 32.46], [1.78, 6.62, 32.14], [3.56, 8.56, 31.77], [1.78, 4.76, 29.78], [3.56, 6.77, 29.37], [3.56, 5.04, 29.2], [3.56, 4.92, 27.5], [1.78, 4.71, 48.43], [1.78, 4.62, 46.76], [1.78, 2.88, 46.47], [0.0, 4.87, 46.15], [1.78, 1.03, 44.16], [3.56, 3.02, 43.85], [0.0, 1.29, 43.55], [0.01, 1.2, 41.88], [1.79, 3.09, 41.21], [1.79, 3.18, 39.54], [1.78, 1.13, 39.25], [0.01, 2.92, 38.93], [1.78, 2.96, 37.06], [0.01, 4.75, 36.74], [0.0, 2.69, 36.45], [3.56, 2.78, 34.78], [1.78, 4.68, 34.12], [1.78, 4.6, 32.46], [1.78, 2.86, 32.14], [3.56, 4.82, 31.78], [1.78, 1.01, 29.81], [3.56, 2.94, 29.26], [3.56, 1.18, 29.19], [3.56, 0.8, 27.53], [1.78, 0.94, 48.43], [1.78, 0.84, 46.76], [1.78, 14.22, 46.47], [0.0, 1.09, 46.15], [1.78, 12.37, 44.16], [3.56, 14.35, 43.85], [0.0, 12.62, 43.55], [0.01, 12.53, 41.88], [1.79, 14.42, 41.21], [1.79, 14.52, 39.54], [1.78, 12.46, 39.25], [0.01, 14.25, 38.93], [1.78, 14.29, 37.06], [0.01, 0.97, 36.74], [0.0, 14.03, 36.45], [3.56, 14.12, 34.78], [1.78, 0.9, 34.12], [1.78, 0.81, 32.46], [1.78, 14.19, 32.15], [3.56, 1.06, 31.8], [1.78, 12.31, 29.84], [3.56, 14.29, 29.59], [3.56, 12.57, 29.25], [3.56, 12.44, 27.59]], "relaxed_positions_A": [[0.0, 15.11, 7.83], [1.78, 1.21, 7.58], [1.78, 3.82, 7.57], [1.78, 2.52, 9.23], [0.0, 3.76, 9.4], [0.0, 1.26, 9.4], [3.56, 0.0, 11.25], [1.78, 1.26, 11.18], [1.78, 3.78, 11.18], [1.78, 2.52, 12.97], [0.0, 3.78, 12.97], [3.56, 1.26, 12.97], [0.0, 0.0, 14.75], [1.78, 1.26, 14.75], [1.78, 3.78, 14.75], [1.78, 2.52, 16.53], [0.0, 3.78, 16.53], [0.0, 1.26, 16.53], [0.0, 0.0, 18.31], [1.78, 1.26, 18.31], [1.78, 3.78, 18.31], [1.78, 2.52, 20.09], [0.0, 3.78, 20.09], [0.0, 1.26, 20.09], [0.0, 0.02, 21.82], [1.78, 1.49, 21.9], [1.78, 4.01, 21.84], [1.78, 2.4, 23.81], [-0.0, 3.56, 23.66], [3.56, 1.05, 23.67], [3.56, 15.01, 25.33], [1.78, 1.16, 25.44], [1.78, 3.74, 25.49], [0.0, 5.03, 7.83], [1.78, 6.25, 7.58], [1.78, 8.86, 7.57], [1.78, 7.55, 9.23], [0.0, 8.8, 9.4], [0.0, 6.3, 9.4], [3.56, 5.04, 11.25], [1.78, 6.3, 11.18], [1.78, 8.82, 11.18], [1.78, 7.56, 12.97], [0.0, 8.82, 12.97], [3.56, 6.3, 12.97], [0.0, 5.04, 14.75], [1.78, 6.3, 14.75], [1.78, 8.82, 14.75], [1.78, 7.56, 16.53], [0.0, 8.82, 16.53], [0.0, 6.3, 16.53], [0.0, 5.04, 18.31], [1.78, 6.3, 18.31], [1.78, 8.82, 18.31], [1.78, 7.56, 20.09], [0.0, 8.82, 20.09], [0.0, 6.3, 20.09], [0.0, 5.06, 21.81], [1.78, 6.52, 21.89], [1.78, 9.06, 21.85], [1.78, 7.42, 23.82], [-0.0, 8.6, 23.67], [3.56, 6.1, 23.66], [-0.0, 4.88, 25.28], [1.78, 6.17, 25.48], [1.78, 8.75, 25.46], [0.0, 10.07, 7.83], [1.78, 11.29, 7.58], [1.78, 13.9, 7.57], [1.78, 12.59, 9.23], [0.0, 13.84, 9.4], [0.0, 11.34, 9.4], [3.56, 10.08, 11.25], [1.78, 11.34, 11.18], [1.78, 13.86, 11.18], [1.78, 12.59, 12.97], [0.0, 13.85, 12.97], [3.56, 11.34, 12.97], [0.0, 10.08, 14.75], [1.78, 11.34, 14.75], [1.78, 13.85, 14.75], [1.78, 12.59, 16.53], [0.0, 13.85, 16.53], [0.0, 11.34, 16.53], [0.0, 10.08, 18.31], [1.78, 11.34, 18.31], [1.78, 13.85, 18.31], [1.78, 12.59, 20.09], [0.0, 13.85, 20.09], [0.0, 11.34, 20.09], [3.56, 10.12, 21.84], [1.78, 11.59, 21.95], [1.78, 14.1, 21.85], [1.78, 12.45, 23.95], [-0.0, 13.62, 23.75], [3.56, 11.12, 23.73], [-0.0, 9.86, 25.33], [1.78, 11.17, 25.57], [1.78, 13.85, 25.59], [1.78, 12.38, 48.29], [1.78, 12.29, 46.63], [1.79, 10.55, 46.33], [0.0, 12.54, 46.02], [1.78, 8.7, 44.03], [3.56, 10.69, 43.71], [0.01, 8.95, 43.41], [0.01, 8.87, 41.74], [1.79, 10.76, 41.07], [1.79, 10.85, 39.4], [1.79, 8.8, 39.11], [0.01, 10.59, 38.79], [1.79, 10.63, 36.92], [0.01, 12.42, 36.6], [0.0, 10.36, 36.31], [3.56, 10.45, 34.64], [1.78, 12.34, 33.99], [1.78, 12.23, 32.33], [1.78, 10.49, 32.04], [3.56, 12.48, 31.74], [1.78, 8.64, 29.82], [3.56, 10.57, 29.55], [3.56, 8.7, 29.2], [3.56, 8.93, 27.51], [1.78, 8.6, 48.29], [1.78, 8.51, 46.63], [1.79, 6.77, 46.33], [0.0, 8.76, 46.02], [1.78, 4.92, 44.03], [3.56, 6.91, 43.71], [0.01, 5.18, 43.41], [0.01, 5.09, 41.74], [1.79, 6.98, 41.07], [1.79, 7.07, 39.4], [1.79, 5.02, 39.11], [0.01, 6.81, 38.79], [1.79, 6.85, 36.92], [0.01, 8.64, 36.6], [0.0, 6.59, 36.31], [3.56, 6.67, 34.64], [1.78, 8.57, 33.99], [1.78, 8.46, 32.32], [1.78, 6.71, 32.04], [3.56, 8.67, 31.69], [1.78, 4.88, 29.81], [3.56, 6.8, 29.32], [3.56, 4.88, 29.19], [3.56, 4.92, 27.49], [1.78, 4.83, 48.29], [1.78, 4.73, 46.63], [1.79, 2.99, 46.33], [0.0, 4.98, 46.02], [1.78, 1.14, 44.03], [3.56, 3.13, 43.71], [0.01, 1.4, 43.41], [0.01, 1.31, 41.74], [1.79, 3.2, 41.07], [1.79, 3.29, 39.4], [1.79, 1.24, 39.11], [0.01, 3.03, 38.79], [1.79, 3.07, 36.92], [0.01, 4.86, 36.6], [0.0, 2.81, 36.31], [3.56, 2.9, 34.64], [1.78, 4.79, 33.99], [1.78, 4.69, 32.32], [1.78, 2.95, 32.03], [3.56, 4.91, 31.66], [1.78, 1.14, 29.8], [3.56, 2.99, 29.3], [3.56, 1.05, 29.18], [3.56, 0.84, 27.49], [1.78, 1.05, 48.29], [1.78, 0.96, 46.63], [1.79, 14.33, 46.33], [0.0, 1.2, 46.02], [1.78, 12.48, 44.03], [3.56, 14.46, 43.71], [0.01, 12.73, 43.41], [0.01, 12.64, 41.74], [1.79, 14.53, 41.07], [1.79, 14.63, 39.4], [1.79, 12.58, 39.11], [0.01, 14.36, 38.79], [1.79, 14.4, 36.92], [0.01, 1.08, 36.6], [0.0, 14.14, 36.31], [3.56, 14.23, 34.64], [1.78, 1.01, 33.99], [1.78, 0.91, 32.32], [1.78, 14.28, 32.04], [3.56, 1.16, 31.69], [1.78, 12.44, 29.89], [3.56, 14.34, 29.56], [3.56, 12.44, 29.26], [3.56, 12.47, 27.59]], "largest_force_eV_per_A": 0.052}, "notes_on_the_results": {"warnings": ["The slab of HfO₂ carries a field, by which its levels are put 0.38 eV higher at the interface than in its middle. The values are less sure for that.", "The joined cell has next to no gap in r²SCAN, so the offsets depend on how the states there are filled."]}, "run_times": ["structure search with the learned potential PET-MAD and D3 (195 atoms): 414 s on 16 vCPUs (Intel Xeon).", "r²SCAN+rVV10 potentials and edges of a bulk crystal in our DFT code, 2 runs (3 to 16 atoms): 6 to 7 s each on 16 vCPUs (AMD EPYC, Intel Xeon).", "HSE06 band edges of a bulk crystal in our DFT code, 2 runs (3 to 16 atoms): 8 to 13 s each on 16 vCPUs (Intel Xeon).", "r²SCAN+rVV10 relaxation of a slab in our DFT code, 4 runs (96 to 195 atoms): 178 to 3,667 s each on 16 vCPUs (AMD EPYC).", "r²SCAN+rVV10 single point of a slab in our DFT code, 3 runs (96 to 195 atoms): 63 to 378 s each on 16 vCPUs (AMD EPYC)."]}